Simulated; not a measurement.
{"series": "Adsorption of the chlorosilanes on fluorinated monoclinic ZrO₂(001), with 7.5 bridging F per nm²", "what_changes": "the number of Cl", "about": "These values are gathered from the members' own records, and the series may have further members that aren't given here. A pair of members is compared in the methods that have both. The methods disagree on it if two put it in opposite orders, each by more than any stated margin, and it's otherwise too close to tell if one is within that margin. Signs are counted likewise. A percentage is null where the mean size is within the margin. Agreement between methods doesn't show that they're right.", "quantities": [{"quantity": "adsorption energy, in eV", "methods_and_checks": ["Plane-wave PAW DFT, with one adsorbate in a periodic slab's cell. A learned potential proposed the poses, r²SCAN+rVV10 relaxed the best, and the other functionals took its lowest structure, which they relaxed again on metals and left as it was elsewhere, so another form may be lower in them. Each value is for the lowest structure found in which the adsorbate stays whole, counted from the clean slab and the free adsorbate, and is negative for binding. A member that reacted in every start, or in effect in its lowest structure, is missing. Reactions weren't searched for and no barrier was calculated, so a member with no remark on a lower product may be only metastable too. Members can also differ in their cell, as each one's coverage shows, and unlike surfaces in their slab's thickness and in how fully they're ended."], "members": [{"member": "SiH4", "note": "0.9 per nm²; H bonded to the surface's Zr at 2.35 Å; its class is unchecked against measurements", "r²SCAN+rVV10": -0.42, "rev-vdW-DF2": -0.34, "RPBE-D3": -0.33, "HSE06-D3": -0.48, "ωB97M-V": -0.45}, {"member": "SiH2Cl2", "note": "0.9 per nm²; Cl bonded to the surface's Zr at 2.85 Å; the search also met a lower product of a reaction, at -1.82 eV in r²SCAN+rVV10; its class is unchecked against measurements", "r²SCAN+rVV10": -0.67, "rev-vdW-DF2": -0.56, "RPBE-D3": -0.48, "HSE06-D3": -0.76, "ωB97M-V": -0.73}, {"member": "SiCl4", "note": "0.9 per nm²; Cl bonded to the surface's Zr at 3.04 Å; the search also met a lower product of a reaction, at -1.58 eV in r²SCAN+rVV10; its class is unchecked against measurements", "r²SCAN+rVV10": -0.55, "rev-vdW-DF2": -0.42, "RPBE-D3": -0.4, "HSE06-D3": -0.69, "ωB97M-V": -0.59}], "agreement": {"margin": 0.05, "all methods": {"on_each_member's_sign": {"agree": 3, "disagree": 0}, "on_each_pair's_order": {"agree": 3, "disagree": 0}}, "rev-vdW-DF2 against r²SCAN+rVV10": {"on_each_member's_sign": {"agree": 3, "disagree": 0}, "on_each_pair's_order": {"agree": 3, "disagree": 0}, "mean_difference": 0.107, "mean_absolute_difference_as_percent_of_the_mean_size": 19.5, "mean_absolute_difference_in_changes_between_members_as_percent_of_their_mean_size": 20.0}, "RPBE-D3 against r²SCAN+rVV10": {"on_each_member's_sign": {"agree": 3, "disagree": 0}, "on_each_pair's_order": {"agree": 3, "disagree": 0}, "mean_difference": 0.143, "mean_absolute_difference_as_percent_of_the_mean_size": 26.2, "mean_absolute_difference_in_changes_between_members_as_percent_of_their_mean_size": 40.0}, "HSE06-D3 against r²SCAN+rVV10": {"on_each_member's_sign": {"agree": 3, "disagree": 0}, "on_each_pair's_order": {"agree": 3, "disagree": 0}, "mean_difference": -0.0967, "mean_absolute_difference_as_percent_of_the_mean_size": 17.7, "mean_absolute_difference_in_changes_between_members_as_percent_of_their_mean_size": 32.0}, "ωB97M-V against r²SCAN+rVV10": {"on_each_member's_sign": {"agree": 3, "disagree": 0}, "on_each_pair's_order": {"agree": 3, "disagree": 0}, "mean_difference": -0.0433, "mean_absolute_difference_as_percent_of_the_mean_size": 7.9, "mean_absolute_difference_in_changes_between_members_as_percent_of_their_mean_size": 12.0}}}]}